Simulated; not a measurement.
{"material": "Fm-3m TbAs(100) on R-3c AlF₃(11-20)", "family": "metals on semiconductors and insulators", "design": {"substrate": "AlF3", "film": "TbAs", "fit": 1}, "method": "One abrupt interface between two stoichiometric slabs in vacuum, at 0 K, with the film strained to the substrate. Indices are on the axes of each space group's standard setting. Each crystal was relaxed beforehand in r²SCAN+rVV10 in VASP. The learned potential PET-MAD ranked its faces and endings, and with D3 chose the arrangement, and but for magnetic metals and some other magnets set the film's thinning and inner displacements and each slab's far face, which DFT holds as they are. r²SCAN+rVV10 in our DFT code (PAW, 480 eV, dipole correction) relaxed up to 6 Å on each side of the interface, and the same atoms of each slab alone, for up to three pairs of endings. The values are those of the pair with the highest work of separation less the cost of its two cuts, which is the potential's less what the bare slabs gain in DFT. Band edges are those of the unstrained bulk crystals in HSE06, plus any spin–orbit shift from r²SCAN in VASP, lined up by the atoms' potentials in each slab's middle, and followed to the interface along any field there.", "check_against_measurements": {"summary": "The barriers were compared with published measurements on 249 pairs, whatever face was measured and with a pair's two barriers related by its measured gap, and were 0.45 eV off for electrons and 0.53 for holes (root mean square), with the largest misses on wide gaps. Their differences between two substrates under one metal beat predicting none, though for electrons only narrowly without the gaps of over 5 eV, but those between two metals on one substrate didn't: they were 0.44 eV off against 0.38, though 70% of those measured at 0.2 eV or more had the right sign. The works were compared with those of 62 pairs, mostly from liquid drops on ceramics or glass and then raised by 28% (the median by which the solid metals' calculated surface energies exceed their liquids' measured surface tensions), and were 0.76 J/m² too high on average, most of all on nitrides, SiC and diamond, and their differences were worse than predicting none (1.04 against 0.54 J/m²). The dipole is unchecked. Where two metals' barriers were calculated to differ by 0.65 eV or more, the measured difference was typically a third of that, so a ranking of metals is the calculation's, and may not hold in real contacts. The 25 electron barriers that were calculated at 0.6 eV or less, with 1.5 eV or more for holes, were 0.5 eV too low on average. About a fifth of the library was added after this comparison: most of its magnets, ordered alloys and semimetals, every crystal of over 24 atoms, and those with Pr, Nd or a noble gas. Eleven electron barriers with those metals, seven of them Cr's, were then 0.77 eV off, or 0.43 without Cr on BN, which was 2.2 eV too low. Three more were stopped unfinished.", "properties": {"electron barrier": {"bar": "missed, with an error in a change of substrate of 0.63 eV, against a bar of 0.40 and 1.31 for predicting no change", "least_change_taken_as_resolved": "0.65 eV"}, "hole barrier": {"bar": "missed, with an error in a change of substrate of 0.80 eV, against a bar of 0.40 and 1.71 for predicting no change", "least_change_taken_as_resolved": "0.8 eV"}}, "failed": {"a barrier's change between two metals on one substrate": "an error of 0.44 eV, against a bar of 0.40 and 0.38 for predicting no change", "work of separation": "an error in a change of 1.04 J/m², against a bar of 0.45 and 0.54 for predicting no change"}}, "known_limit": "Against measurements of liquid metals on crystals with a gap, this method's works of separation did worse than predicting no change. They are those of ideal, clean faces, and can be many times the measured ones, above all on diamond, SiC and nitrides. Where our DFT code holds a lanthanide's 4f shell in the core, it uses pslibrary's PAW files with an added f projector. That projector was set by agreement with VASP, so a repeat in VASP isn't wholly independent. Our DFT code often warns that a k-mesh, which is shifted off Γ, lacks the crystal's symmetry. For 107 bulk crystals with that warning, the HSE06 gaps were within 0.1 eV of VASP's. Its effect on the slabs is untested.", "warnings": ["The 4f electrons of Tb are held in the core, as for a trivalent atom, by pslibrary's PAW files with an added f projector that was set by agreement with VASP.", "Nothing tests how far the two crystals would react in time, or whether this interface could be grown. Other faces, endings or oxygen contents can give very different values."], "caution": "Some of these results are doubtful; see the notes after them.", "substrate": {"formula": "AlF3", "space_group": "R-3c", "lattice_lengths_A": [4.795, 4.795, 12.48], "face": "(11-20)", "cells_in_the_ending": 1, "outer_planes_before_relaxing": "F₂, F at 0.5 Å, Al₂ at 1.0 Å, F at 1.4 Å", "on_the_relaxed_bare_face": "each element's outermost atom lies at a depth of 0.0 Å for F and 1.4 Å for Al", "hse06_gap_eV": 10.75, "r2scan_rvv10_gap_without_spin_orbit_coupling_eV": 9.22, "spin_orbit_coupling_included": false, "bare_ionisation_energy_eV": 13.96, "bare_electron_affinity_eV": 3.21}, "film": {"formula": "TbAs", "space_group": "Fm-3m", "lattice_lengths_A": [5.824, 5.824, 5.824], "face": "(100)", "cells_in_the_ending": 1, "outer_planes_before_relaxing": "TbAs, TbAs at 2.9 Å", "on_the_relaxed_bare_face": "each element's outermost atom lies at a depth of 0.0 Å for As and 0.1 Å for Tb", "note": "The lattice lengths are the unstrained crystal's, and the bare levels the strained film's.", "bare_work_function_eV": 4.01}, "fit": "6 cells of TbAs(100) on 3 of AlF₃(11-20), with [011] along [1-100], in 103.6 Å² and 240 atoms; the film is strained by +1.0% and +0.8% in the plane and +0.0% along its normal", "values": {"electron_barrier_eV": 2.98, "hole_barrier_eV": 7.77, "work_of_separation_J_per_m2": 0.86, "shortest_distance_across_A": 2.2, "interface_dipole_eV": -2.18}, "standard_errors": {}, "definitions": {"electron_barrier_eV": "The substrate's conduction edge less the Fermi level.", "hole_barrier_eV": "The Fermi level less the substrate's valence edge.", "work_of_separation_J_per_m2": "The energy to part the interface into two relaxed slabs, with the film still strained.", "shortest_distance_across_A": "The shortest distance between an atom of the substrate and one of the film.", "interface_dipole_eV": "How far joining raises the film's levels against the substrate's, from where a common vacuum level puts them."}, "search": ["the learned potential PET-MAD, with D3's dispersion, relaxed 32 placings, and has a work of separation of 0.93 J/m² for this one", "AlF₃ ends, before relaxing and in one cell of its face, in F₂, F at 0.5 Å, Al₂ at 1.0 Å, F at 1.4 Å", "TbAs ends, before relaxing and in one cell of its face, in TbAs, TbAs at 2.9 Å", "the potential has no spin, and was given Y in place of Tb"], "other_endings": [], "bonding": "shortest distance across 2.20 Å (Tb–F, the film's atom first); contacts within 1.17 times their covalent radii and 0.7 Å of both atoms' shortest: Tb–F 6.8 per nm² at 2.20–2.46 Å", "structure": {"cell_A": [[-4.601, 6.914, 0.0], [-10.389, -6.914, 0.0], [0.0, 0.0, 43.2]], "symbols": "F F F Al Al F F F F F F Al Al F F F F F F Al Al F F F F F F Al Al F F F F F F Al Al F F F F F F Al Al F F F F F F Al Al F F F F F F Al Al F F F F F F Al Al F F F F F F Al Al F F F F F F Al Al F F F F F F Al Al F F F F F F Al Al F F F F F F Al Al F F F F F F Al Al F F F F F F Al Al F F F F F F Al Al F F F F F F Al Al F F F F F F Al Al F F F F F F Al Al F F F F F F Al Al F F F F F F Al Al F F F F F F Al Al F F F F F F Al Al F F F Tb As Tb As Tb As Tb As Tb As Tb As Tb As Tb As Tb As Tb As Tb As Tb As Tb As Tb As Tb As Tb As Tb As Tb As Tb As Tb As Tb As Tb As Tb As Tb As", "substrate_atoms": 192, "positions_from_the_learned_potential_A": [[-6.76, 2.94, 6.65], [-8.38, 0.5, 6.82], [-7.17, 5.19, 7.68], [-7.54, 0.02, 8.16], [-7.26, 3.44, 8.12], [-7.35, 1.73, 8.77], [-8.81, 3.76, 8.94], [-0.97, -0.3, 8.95], [-3.54, -0.38, 9.57], [-6.23, 3.81, 9.5], [-4.88, 1.72, 10.01], [-4.78, 3.45, 10.47], [-5.02, 0.0, 10.48], [-4.71, 5.18, 10.94], [-6.51, 0.34, 11.41], [-8.29, 3.12, 11.41], [-5.8, 3.11, 11.92], [-9.0, 0.34, 11.94], [-2.6, -1.73, 12.39], [-7.5, 0.0, 12.88], [-7.3, 3.46, 12.88], [-7.4, 1.73, 13.36], [-8.78, 3.81, 13.83], [-1.02, -0.35, 13.83], [-3.52, -0.35, 14.32], [-6.28, 3.81, 14.32], [-4.9, 1.73, 14.79], [-4.8, 3.46, 15.27], [-5.0, 0.0, 15.27], [-4.7, 5.19, 15.76], [-6.48, 0.35, 16.23], [-8.31, 3.11, 16.23], [-5.82, 3.11, 16.72], [-8.98, 0.35, 16.72], [-2.6, -1.73, 17.19], [-7.5, 0.0, 17.67], [-7.3, 3.46, 17.67], [-7.4, 1.73, 18.16], [-8.78, 3.81, 18.63], [-1.02, -0.35, 18.63], [-3.52, -0.35, 19.11], [-6.28, 3.81, 19.11], [-4.9, 1.73, 19.59], [-4.8, 3.46, 20.07], [-5.0, 0.0, 20.07], [-4.69, 5.18, 20.59], [-6.49, 0.36, 21.02], [-8.31, 3.09, 21.03], [-5.81, 3.13, 21.56], [-8.99, 0.32, 21.56], [-2.65, -1.71, 22.06], [-7.46, -0.0, 22.46], [-7.34, 3.46, 22.46], [-7.4, 1.73, 22.96], [-8.82, 3.83, 23.45], [-1.01, -0.33, 23.4], [-3.54, -0.26, 24.07], [-6.34, 3.81, 23.96], [-4.89, 1.82, 24.32], [-9.7, 3.33, 24.94], [-10.04, -0.09, 24.6], [-5.1, -1.72, 25.53], [-6.62, 0.62, 25.65], [-8.17, 2.84, 25.66], [-12.16, -3.97, 6.65], [-3.38, 0.5, 6.82], [-12.56, -1.72, 7.68], [-2.55, 0.02, 8.16], [-12.66, -3.47, 8.12], [-2.35, 1.73, 8.77], [-3.82, 3.76, 8.94], [-10.96, -0.3, 8.95], [-13.53, -0.38, 9.57], [-11.62, -3.1, 9.5], [-10.27, -5.19, 10.01], [-10.17, -3.47, 10.47], [-0.02, 0.0, 10.48], [-10.1, -1.73, 10.94], [-1.51, 0.34, 11.41], [-3.29, 3.12, 11.41], [-11.2, -3.8, 11.92], [-4.01, 0.34, 11.94], [-12.59, -1.73, 12.39], [-2.5, 0.0, 12.88], [-12.69, -3.46, 12.88], [-2.4, 1.73, 13.36], [-3.78, 3.81, 13.83], [-11.01, -0.35, 13.83], [-13.51, -0.35, 14.32], [-11.67, -3.11, 14.32], [-10.29, -5.19, 14.79], [-10.19, -3.46, 15.27], [-10.39, -6.91, 15.27], [-10.09, -1.73, 15.76], [-1.48, 0.35, 16.23], [-3.32, 3.11, 16.23], [-11.21, -3.81, 16.72], [-3.98, 0.35, 16.72], [-12.59, -1.73, 17.19], [-2.5, 0.0, 17.67], [-12.69, -3.46, 17.67], [-2.4, 1.73, 18.16], [-3.78, 3.81, 18.63], [-11.01, -0.35, 18.63], [-13.51, -0.35, 19.11], [-11.67, -3.11, 19.11], [-10.29, -5.19, 19.59], [-10.19, -3.46, 20.07], [-10.39, -6.91, 20.07], [-10.1, -1.73, 20.59], [-1.51, 0.35, 21.04], [-3.29, 3.07, 21.0], [-11.15, -3.83, 21.55], [-4.02, 0.36, 21.57], [-12.59, -1.73, 21.92], [-2.54, 0.03, 22.5], [-12.64, -3.46, 22.41], [-2.42, 1.76, 22.99], [-3.78, 3.94, 23.25], [-11.02, -0.48, 23.25], [-13.49, -0.33, 23.97], [-11.69, -3.13, 23.97], [-10.29, -5.19, 24.44], [-4.75, 3.55, 24.6], [-5.1, 0.12, 24.92], [-4.8, 5.2, 25.29], [-1.5, 0.42, 25.74], [-3.55, 3.27, 25.79], [-7.16, -3.97, 6.65], [-13.38, 0.5, 6.82], [-7.56, -1.72, 7.68], [-12.54, 0.02, 8.16], [-7.66, -3.47, 8.12], [-12.35, 1.73, 8.77], [-9.21, -3.16, 8.94], [-5.96, -0.3, 8.95], [-8.53, -0.38, 9.57], [-6.62, -3.1, 9.5], [-9.88, 1.72, 10.01], [-9.77, 3.45, 10.47], [-10.02, 0.0, 10.48], [-5.1, -1.73, 10.94], [-11.51, 0.34, 11.41], [-8.68, -3.79, 11.41], [-6.2, -3.8, 11.92], [-14.0, 0.34, 11.94], [-7.59, -1.73, 12.39], [-12.49, 0.0, 12.88], [-7.69, -3.46, 12.88], [-7.79, -5.19, 13.36], [-9.17, -3.11, 13.83], [-6.01, -0.35, 13.83], [-8.51, -0.35, 14.32], [-6.68, -3.11, 14.32], [-9.9, 1.73, 14.79], [-5.19, -3.46, 15.27], [-9.99, 0.0, 15.27], [-5.1, -1.73, 15.76], [-11.48, 0.35, 16.23], [-8.71, -3.81, 16.23], [-6.21, -3.81, 16.72], [-13.97, 0.35, 16.72], [-7.59, -1.73, 17.19], [-12.49, 0.0, 17.67], [-7.69, -3.46, 17.67], [-7.79, -5.19, 18.16], [-9.17, -3.11, 18.63], [-6.01, -0.35, 18.63], [-8.51, -0.35, 19.11], [-6.68, -3.11, 19.11], [-9.9, 1.73, 19.59], [-5.19, -3.46, 20.07], [-9.99, 0.0, 20.07], [-5.1, -1.73, 20.59], [-11.51, 0.39, 21.0], [-8.68, -3.81, 21.05], [-6.17, -3.82, 21.57], [-14.03, 0.38, 21.55], [-7.54, -1.75, 22.05], [-12.54, 0.0, 22.41], [-7.65, -3.48, 22.5], [-12.37, 1.7, 22.99], [-9.18, -3.12, 23.39], [-5.97, -0.38, 23.44], [-8.44, -0.35, 23.96], [-6.65, -3.2, 24.07], [-9.89, 1.64, 24.33], [-10.16, -3.47, 24.86], [-0.03, 0.01, 24.87], [-9.99, -1.74, 25.28], [-11.24, 0.19, 25.8], [-8.7, -3.87, 25.74], [-4.52, 1.16, 36.41], [-5.09, -1.72, 36.55], [-5.09, -1.72, 33.63], [-4.52, 1.16, 33.6], [-4.54, 1.15, 30.68], [-1.64, 0.59, 30.78], [-5.1, -1.72, 27.98], [-4.49, 1.06, 27.73], [-11.44, -3.45, 36.41], [-1.63, 0.58, 36.55], [-1.63, 0.58, 33.63], [-11.44, -3.45, 33.6], [-11.42, -3.46, 30.68], [-8.55, -4.03, 30.78], [-1.66, 0.53, 27.92], [-11.39, -3.46, 27.72], [-7.98, -1.14, 36.41], [-8.56, -4.02, 36.55], [-8.56, -4.03, 33.63], [-7.98, -1.15, 33.6], [-7.99, -1.11, 30.73], [-5.1, -1.72, 30.79], [-8.53, -3.97, 27.92], [-8.02, -1.11, 27.92], [-6.82, 4.62, 36.41], [-7.4, 1.74, 36.55], [-7.4, 1.74, 33.63], [-6.82, 4.62, 33.6], [-6.8, 4.59, 30.72], [-3.9, 4.02, 30.74], [-7.39, 1.73, 27.59], [-6.77, 4.59, 27.92], [-13.74, 0.01, 36.41], [-3.93, 4.04, 36.55], [-3.93, 4.04, 33.63], [-13.74, 0.01, 33.6], [-13.76, 0.02, 30.68], [-10.89, -0.54, 30.74], [-3.92, 4.07, 27.88], [-13.79, 0.02, 27.71], [-10.28, 2.31, 36.41], [-10.86, -0.57, 36.55], [-10.86, -0.57, 33.63], [-10.28, 2.31, 33.6], [-10.25, 2.33, 30.68], [-7.4, 1.74, 30.69], [-10.88, -0.59, 27.89], [-10.3, 2.42, 27.72]], "relaxed_positions_A": [[-6.76, 2.94, 6.65], [-8.38, 0.5, 6.82], [-7.17, 5.19, 7.68], [-7.54, 0.02, 8.16], [-7.26, 3.44, 8.12], [-7.35, 1.73, 8.77], [-8.81, 3.76, 8.94], [-0.97, -0.3, 8.95], [-3.54, -0.38, 9.57], [-6.23, 3.81, 9.5], [-4.88, 1.72, 10.01], [-4.78, 3.45, 10.47], [-5.02, 0.0, 10.48], [-4.71, 5.18, 10.94], [-6.51, 0.34, 11.41], [-8.29, 3.12, 11.41], [-5.8, 3.11, 11.92], [-9.0, 0.34, 11.94], [-2.6, -1.73, 12.39], [-7.5, 0.0, 12.88], [-7.3, 3.46, 12.88], [-7.4, 1.73, 13.36], [-8.78, 3.81, 13.83], [-1.02, -0.35, 13.83], [-3.52, -0.35, 14.32], [-6.28, 3.81, 14.32], [-4.9, 1.73, 14.79], [-4.8, 3.46, 15.27], [-5.0, 0.0, 15.27], [-4.7, 5.19, 15.76], [-6.48, 0.35, 16.23], [-8.31, 3.11, 16.23], [-5.82, 3.11, 16.72], [-8.98, 0.35, 16.72], [-2.6, -1.73, 17.19], [-7.5, 0.0, 17.67], [-7.3, 3.46, 17.67], [-7.4, 1.73, 18.16], [-8.78, 3.81, 18.63], [-1.02, -0.35, 18.63], [-3.52, -0.35, 19.11], [-6.28, 3.81, 19.11], [-4.9, 1.73, 19.59], [-4.8, 3.46, 20.07], [-5.0, 0.0, 20.07], [-4.69, 5.18, 20.56], [-6.49, 0.35, 21.01], [-8.3, 3.11, 21.01], [-5.83, 3.14, 21.52], [-8.96, 0.32, 21.52], [-2.65, -1.71, 22.04], [-7.44, -0.01, 22.47], [-7.35, 3.47, 22.47], [-7.39, 1.73, 22.93], [-8.83, 3.83, 23.43], [-0.99, -0.32, 23.39], [-3.54, -0.26, 24.04], [-6.34, 3.81, 23.93], [-4.92, 1.81, 24.28], [-9.71, 3.33, 24.95], [-10.03, -0.07, 24.6], [-5.1, -1.73, 25.49], [-6.64, 0.62, 25.6], [-8.15, 2.84, 25.6], [-12.16, -3.97, 6.65], [-3.38, 0.5, 6.82], [-12.56, -1.72, 7.68], [-2.55, 0.02, 8.16], [-12.66, -3.47, 8.12], [-2.35, 1.73, 8.77], [-3.82, 3.76, 8.94], [-10.96, -0.3, 8.95], [-13.53, -0.38, 9.57], [-11.62, -3.1, 9.5], [-10.27, -5.19, 10.01], [-10.17, -3.47, 10.47], [-0.02, 0.0, 10.48], [-10.1, -1.73, 10.94], [-1.51, 0.34, 11.41], [-3.29, 3.12, 11.41], [-11.2, -3.8, 11.92], [-4.01, 0.34, 11.94], [-12.59, -1.73, 12.39], [-2.5, 0.0, 12.88], [-12.69, -3.46, 12.88], [-2.4, 1.73, 13.36], [-3.78, 3.81, 13.83], [-11.01, -0.35, 13.83], [-13.51, -0.35, 14.32], [-11.67, -3.11, 14.32], [-10.29, -5.19, 14.79], [-10.19, -3.46, 15.27], [-10.39, -6.91, 15.27], [-10.09, -1.73, 15.76], [-1.48, 0.35, 16.23], [-3.32, 3.11, 16.23], [-11.21, -3.81, 16.72], [-3.98, 0.35, 16.72], [-12.59, -1.73, 17.19], [-2.5, 0.0, 17.67], [-12.69, -3.46, 17.67], [-2.4, 1.73, 18.16], [-3.78, 3.81, 18.63], [-11.01, -0.35, 18.63], [-13.51, -0.35, 19.11], [-11.67, -3.11, 19.11], [-10.29, -5.19, 19.59], [-10.19, -3.46, 20.07], [-10.39, -6.91, 20.07], [-10.1, -1.73, 20.56], [-1.5, 0.35, 21.03], [-3.28, 3.09, 20.98], [-11.18, -3.82, 21.52], [-4.0, 0.36, 21.54], [-12.59, -1.73, 21.9], [-2.52, 0.02, 22.52], [-12.65, -3.45, 22.42], [-2.42, 1.77, 22.97], [-3.79, 3.93, 23.23], [-11.0, -0.47, 23.23], [-13.49, -0.33, 23.95], [-11.69, -3.12, 23.95], [-10.29, -5.19, 24.42], [-4.76, 3.53, 24.6], [-5.09, 0.13, 24.95], [-4.8, 5.18, 25.25], [-1.52, 0.41, 25.69], [-3.53, 3.25, 25.74], [-7.16, -3.97, 6.65], [-13.38, 0.5, 6.82], [-7.56, -1.72, 7.68], [-12.54, 0.02, 8.16], [-7.66, -3.47, 8.12], [-12.35, 1.73, 8.77], [-9.21, -3.16, 8.94], [-5.96, -0.3, 8.95], [-8.53, -0.38, 9.57], [-6.62, -3.1, 9.5], [-9.88, 1.72, 10.01], [-9.77, 3.45, 10.47], [-10.02, 0.0, 10.48], [-5.1, -1.73, 10.94], [-11.51, 0.34, 11.41], [-8.68, -3.79, 11.41], [-6.2, -3.8, 11.92], [-14.0, 0.34, 11.94], [-7.59, -1.73, 12.39], [-12.49, 0.0, 12.88], [-7.69, -3.46, 12.88], [-7.79, -5.19, 13.36], [-9.17, -3.11, 13.83], [-6.01, -0.35, 13.83], [-8.51, -0.35, 14.32], [-6.68, -3.11, 14.32], [-9.9, 1.73, 14.79], [-5.19, -3.46, 15.27], [-9.99, 0.0, 15.27], [-5.1, -1.73, 15.76], [-11.48, 0.35, 16.23], [-8.71, -3.81, 16.23], [-6.21, -3.81, 16.72], [-13.97, 0.35, 16.72], [-7.59, -1.73, 17.19], [-12.49, 0.0, 17.67], [-7.69, -3.46, 17.67], [-7.79, -5.19, 18.16], [-9.17, -3.11, 18.63], [-6.01, -0.35, 18.63], [-8.51, -0.35, 19.11], [-6.68, -3.11, 19.11], [-9.9, 1.73, 19.59], [-5.19, -3.46, 20.07], [-9.99, 0.0, 20.07], [-5.1, -1.73, 20.55], [-11.51, 0.37, 20.98], [-8.69, -3.8, 21.03], [-6.19, -3.81, 21.54], [-14.0, 0.37, 21.52], [-7.54, -1.75, 22.04], [-12.53, -0.01, 22.42], [-7.67, -3.48, 22.53], [-12.37, 1.69, 22.97], [-9.2, -3.13, 23.38], [-5.96, -0.37, 23.43], [-8.45, -0.36, 23.93], [-6.66, -3.19, 24.04], [-9.88, 1.65, 24.28], [-10.18, -3.47, 24.91], [-0.01, 0.02, 24.91], [-9.99, -1.73, 25.25], [-11.26, 0.21, 25.74], [-8.67, -3.87, 25.69], [-4.52, 1.16, 36.38], [-5.1, -1.72, 36.52], [-5.1, -1.72, 33.59], [-4.52, 1.16, 33.56], [-4.54, 1.15, 30.65], [-1.64, 0.59, 30.73], [-5.1, -1.72, 27.95], [-4.5, 1.05, 27.64], [-11.44, -3.45, 36.38], [-1.63, 0.58, 36.52], [-1.63, 0.58, 33.59], [-11.44, -3.45, 33.56], [-11.43, -3.46, 30.64], [-8.55, -4.04, 30.73], [-1.67, 0.53, 27.89], [-11.38, -3.47, 27.6], [-7.98, -1.15, 36.38], [-8.56, -4.03, 36.52], [-8.56, -4.03, 33.59], [-7.98, -1.15, 33.56], [-7.99, -1.11, 30.67], [-5.1, -1.72, 30.74], [-8.53, -3.98, 27.89], [-8.02, -1.12, 27.82], [-6.82, 4.62, 36.38], [-7.4, 1.73, 36.52], [-7.4, 1.73, 33.59], [-6.82, 4.61, 33.56], [-6.81, 4.58, 30.67], [-3.9, 4.02, 30.68], [-7.4, 1.73, 27.55], [-6.77, 4.59, 27.82], [-13.75, 0.01, 36.38], [-3.93, 4.04, 36.52], [-3.93, 4.04, 33.59], [-13.74, 0.0, 33.56], [-13.76, 0.02, 30.64], [-10.89, -0.55, 30.68], [-3.92, 4.06, 27.83], [-13.81, 0.02, 27.6], [-10.28, 2.31, 36.38], [-10.86, -0.57, 36.52], [-10.86, -0.57, 33.59], [-10.28, 2.31, 33.56], [-10.26, 2.32, 30.65], [-7.4, 1.73, 30.64], [-10.87, -0.59, 27.83], [-10.29, 2.42, 27.64]], "largest_force_eV_per_A": 0.106}, "notes_on_the_results": {"warnings": ["TbAs has few states at its Fermi level, which its faces, strain or doping can therefore move, and it's calculated without spin–orbit coupling."]}, "run_times": ["structure search with the learned potential PET-MAD and D3 (240 atoms): 722 s on 16 vCPUs (Intel Xeon).", "r²SCAN+rVV10 potentials and edges of a bulk crystal in our DFT code (8 atoms): 9 s on 16 vCPUs (AMD EPYC).", "HSE06 band edges of a bulk crystal in our DFT code (8 atoms): 10 s on 16 vCPUs (Intel Xeon).", "r²SCAN+rVV10 relaxation of a slab in our DFT code, 3 runs (48 to 240 atoms): 42 to 1,052 s each on 16 vCPUs (AMD EPYC, Intel Xeon).", "r²SCAN+rVV10 single point of a slab in our DFT code, 2 runs (192 to 240 atoms): 144 to 522 s each on 60 vCPUs (AMD EPYC, Intel Xeon).", "r²SCAN+rVV10 single point of a slab in our DFT code (48 atoms): 90 s on 16 vCPUs (Intel Xeon)."]}